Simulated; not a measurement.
{"formula": "Cu13MoSi3S16", "space_group": "P-43n", "property": "Bader charges", "method": {"name": "r²SCAN, with Bader's analysis of the density", "program": "our DFT code", "known_error": "In our tests on over 100 crystals, our DFT code's and VASP's mean charges of an element differed by 0.01 e in the median, and by about 0.3 e at most, in perchlorates, where our DFT code's match a calculation with all the electrons."}, "notes": ["Sites are numbered by element in the order of the structure's list, and are given only where an element's atoms differ by 0.05 e or more.", "A Bader charge is not an oxidation state: in a salt it's usually smaller, and in an alloy it also counts how the atoms share the space.", "Our own script averages the atoms' charges, and gives any maximum of the density on a bond between two like atoms of a non-metal or metalloid to those atoms.", "Electrons between the atoms, as in an electride, count as an atom's unless the density has a maximum there."], "values": {"mean_charges_e": {"Cu": 0.57, "Mo": 1.3, "Si": 2.62, "S": -1.03}, "charges_of_unlike_sites_e": {"S1": -0.74, "S2": -1.13}, "mean_basin_volumes_Å3": {"Cu": 13.2, "Mo": 13.4, "Si": 6.1, "S": 23.1}}, "structure": {"cell": {"a": 10.464}, "sites": [["Cu", "6c", 0.25, 0.5, 0], ["Cu", "8e", 0.2474, 0.2474, 0.2474], ["Cu", "12f", 0.2596, 0, 0], ["Mo", "2a", 0, 0, 0], ["Si", "6d", 0.25, 0, 0.5], ["S", "8e", 0.3752, 0.3752, 0.3752], ["S", "24i", 0.117, 0.3778, 0.6333]], "relaxed_in": "r²SCAN", "starting_structure": "a guess, made by putting other elements into another crystal's structure, and relaxing or resizing it with learned potentials"}, "ground_state": {"method": "r²SCAN", "program": "our DFT code", "energy_above_hull_meV_per_atom": 0, "magnetic_order": "none"}, "notes_on_the_results": {"notes": ["The remaining notes are on the crystal's structure and ground state.", "The ground state's Fermi level lies less than 0.1 eV below a gap of about 0.9 eV, with 2 holes between them for every 66 atoms."]}, "run_times": {"this_property": ["Our DFT code, r²SCAN single point with Bader charges (66 atoms, 5×5×5 k-mesh): 2.8 min on 16 vCPUs (Intel Xeon)."]}}